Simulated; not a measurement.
{"subject": "a clean grain boundary", "material": "MoSi2 (C11b)", "boundary": "(111)[1-10] symmetric tilt boundary", "method": "Plane-wave PAW DFT in our DFT code, at 0 K, without vibrations or spin–orbit coupling. The cell is a periodic bicrystal of 66 atoms, with two equivalent boundaries about 12 Å apart. r²SCAN relaxed its atoms (to 0.01 eV/Å, from a shaken start in place of the program's test for saddles) and its third vector, with the other two held at r²SCAN's bulk lattice. The boundary's energy is the bicrystal's excess over the perfect crystal, on the same k-points in the plane. The work of separation is the energy to part one boundary into two faces in the same repeat, so it has no plastic work and no larger reconstruction. The faces are as the cut leaves them, and may keep part of the boundary. r²SCAN relaxed the faces on a coarser mesh, and their energy is on the bicrystal's. The values in PBEsol and RPBE are single points on r²SCAN's structures, scaled evenly to each method's own bulk volume. The bicrystal's mesh has 96 k-points, a Gaussian smearing of 0.15 eV is extrapolated to none, and the smooth cutoff's middle is 450 eV in r²SCAN, 450 eV in PBEsol and 450 eV in RPBE. The search for lower electronic states was on for these energies.", "search": "Potentials only proposed the structures. 1,228 trials, many with annealing, varied the grains' slide and the boundary's number of atoms, in repeats of up to 2 coincidence cells, at the crystal's own composition. Most ran on the learned potential NEP89, and the learned potential PET-MAD ranked the best. The first two searches, which were independent, ended on the same energy. r²SCAN relaxed 5 candidates, and this is the lowest that ended soundly, or the simplest within 0.003 J/m² plus 0.7% of it. The cut is the weakest that the potential found among 50 flat and wavy ones.", "lab_check": "Our energies of conducting compounds' boundaries have no lab check, as we found no usable measurement.", "our_tests": "These are of samples from all our crystals. Of 62 boundaries searched again, about three times as long and from other seeds, 4 fell by 3 to 5% in energy and no other by over 1%. In 30, grains 1.7 times as thick changed the energy by 1.3% on average (at most 6.5%), and the excess volume by 0.03 Å (10% of its mean). Relaxing 13 again, with no symmetry and the program's own tolerances and test for saddles, left 12 within 0.5%, while one grain of the other transformed. On six, VASP's r²SCAN was within 3% of our DFT code's in the work of separation, and in the energy within 4%, or 0.003 J/m² for a twin of 0.02.", "doubts": ["Its work of separation is an upper bound, as a larger repeat or a further search may find a weaker cut."], "geometry": {"relation": "The upper grain is the lower one turned by 180° about the boundary's normal.", "disorientation_deg": 32, "lower_grain's_directions": {"x": "[1-10]", "y": "[11-2]"}, "r²SCAN_lattice_constants_A": [3.202, 3.202, 7.818], "in_series": ["symmetric tilt about [1-10], at 148° (the tilt angle, which is 0° on (001))", "twins by 180° about the boundary's normal"]}, "boundary_energy_J_m2": {"r²SCAN": 2.078, "PBEsol": 2.053, "RPBE": 1.834}, "work_of_separation_J_m2": {"r²SCAN": 2.98, "PBEsol": 3.37, "RPBE": 2.59}, "agreement": "The methods agree on the sign of the boundary's energy, and span 12% of r²SCAN's value. The methods agree on the sign of the work of separation, and span 26% of r²SCAN's value.", "r²SCAN_form": {"about": "A bond joins unlike atoms within 3.28 Å, so any between like atoms go uncounted. An atom is disturbed if its nearest shells, of twelve or more atoms, lie, as a root mean square, over a tenth of the shortest bond from their places in either grain. A hole's radius is the distance from its middle to the nearest nucleus. Counts are for one boundary.", "excess_volume_A3_per_A2": 0.29, "repeat_in_coincidence_cells": 1, "repeat's_area_A2": 36.9, "the_boundary's_plane_is": "no mirror or glide plane", "disturbed_atoms_per_nm2": 38.0, "net_bonds_missing_per_nm2": 13.6, "bonds_cut_in_separation_per_nm2": 16.3, "shortest_distances_A": {"bicrystal": {"Mo–Mo": 3.14, "Mo–Si": 2.42, "Si–Si": 2.37}, "bulk": {"Mo–Mo": 3.2, "Mo–Si": 2.6, "Si–Si": 2.58}}, "roomiest_hole's_radius_A": {"bicrystal": 2.23, "bulk": 1.73}}, "r²SCAN_sites": {"about": "The 12 most disturbed of the boundary's unlike sites, and then the bulk's.", "columns": ["element", "height_over_the_boundary_A", "in_each_repeat", "bonds", "shortest_bond_A", "mean_bond_A", "voronoi_volume_A3", "bader_charge_e"], "rows": [["Si", 0.77, 1, 3, 2.42, 2.47, 13.2, -0.11], ["Mo", -0.27, 1, 7, 2.45, 2.5, 14.4, 0.16], ["Si", -0.34, 1, 5, 2.49, 2.69, 15.1, -0.02], ["Si", 0.74, 1, 4, 2.48, 2.57, 14.0, -0.15], ["Si", -1.49, 1, 5, 2.59, 2.72, 14.9, -0.09], ["Mo", -1.3, 1, 10, 2.44, 2.62, 13.3, 0.13], ["Mo", 1.18, 1, 9, 2.48, 2.64, 14.8, 0.29], ["Si", 1.53, 1, 5, 2.51, 2.61, 14.5, -0.15], ["Si", 1.88, 1, 5, 2.45, 2.6, 13.6, -0.14], ["Si", -1.07, 1, 4, 2.51, 2.59, 13.5, -0.03], ["Si", -1.88, 1, 5, 2.46, 2.62, 14.5, -0.12], ["Mo", 2.36, 1, 10, 2.42, 2.62, 13.4, 0.14], ["Mo", "bulk", null, 10, 2.6, 2.61, 13.3, 0.16], ["Si", "bulk", null, 5, 2.6, 2.61, 13.4, -0.08]]}, "r²SCAN_other_forms": [{"repeat_in_coincidence_cells": 2, "boundary_energy_J_m2": 2.154, "excess_volume_A3_per_A2": 0.3}, {"repeat_in_coincidence_cells": 2, "boundary_energy_J_m2": 2.18, "excess_volume_A3_per_A2": 0.48}], "r²SCAN_structure": {"about": "The relaxed bicrystal, in Cartesian Å. One boundary lies at z = 12.25, and the other at about 0.", "cell": [[4.528, 0.0, 0.0], [-2.264, 8.139, 0.0], [0.0, 0.0, 24.494]], "atoms": ["Si 0.48 4.91 0.74", "Si -1.69 6.34 0.77", "Mo 2.83 3.84 1.18", "Si 0.47 2.52 1.53", "Si 2.87 1.26 1.88", "Mo 0.52 0.02 2.36", "Si 0.53 6.92 2.68", "Si 2.79 5.62 3.08", "Mo 0.53 4.40 3.35", "Si 2.79 3.15 3.68", "Si 0.54 1.91 4.10", "Mo 2.80 0.65 4.45", "Si -1.73 7.54 4.84", "Si 0.53 6.27 5.20", "Mo 2.79 5.01 5.56", "Si 0.53 3.78 5.91", "Si 2.79 2.51 6.28", "Mo 0.53 1.27 6.63", "Si 2.79 0.03 7.01", "Si -1.73 6.88 7.38", "Mo 0.53 5.64 7.70", "Si 2.80 4.40 8.13", "Si 0.53 3.14 8.46", "Mo 2.79 1.90 8.81", "Si 0.51 0.62 9.20", "Si 0.54 7.46 9.50", "Mo -1.72 6.26 9.82", "Si 0.55 5.01 10.37", "Si 2.82 3.85 10.76", "Mo 0.53 2.48 10.94", "Si 2.62 1.11 11.18", "Si -1.70 7.93 11.91", "Mo 0.57 6.87 11.98", "Si 1.78 3.23 12.99", "Si 3.95 1.80 13.01", "Mo -0.56 4.30 13.43", "Si 1.79 5.62 13.78", "Si -0.61 6.88 14.12", "Mo 1.74 8.12 14.61", "Si 1.73 1.22 14.93", "Si -0.53 2.52 15.32", "Mo 1.73 3.74 15.60", "Si -0.53 4.99 15.93", "Si 1.72 6.23 16.35", "Mo -0.53 7.49 16.70", "Si 4.00 0.60 17.09", "Si 1.73 1.87 17.45", "Mo -0.53 3.12 17.81", "Si 1.73 4.36 18.15", "Si -0.53 5.63 18.52", "Mo 1.74 6.87 18.88", "Si -0.53 8.11 19.25", "Si 3.99 1.26 19.63", "Mo 1.73 2.50 19.95", "Si -0.53 3.73 20.37", "Si 1.73 5.00 20.71", "Mo -0.53 6.24 21.05", "Si 1.75 7.52 21.44", "Si 1.72 0.68 21.75", "Mo 3.98 1.88 22.07", "Si 1.72 3.13 22.62", "Si -0.56 4.29 23.01", "Mo 1.74 5.66 23.19", "Si -0.36 7.03 23.43", "Si 3.97 0.21 24.16", "Mo 1.69 1.27 24.22"]}, "notes_on_the_results": {"doubts": ["In r²SCAN and RPBE the cleaved cell is spin-polarised."]}, "run_times": ["search for the boundary's low forms, on the learned potential NEP89 (in LAMMPS) and the learned potential PET-MAD, 2 runs: 869 to 974 s each on 16 vCPUs (AMD EPYC).", "r²SCAN relaxation of the bulk, in our DFT code (3 atoms): 138 s on 16 vCPUs (AMD EPYC).", "r²SCAN relaxation of one form of the boundary, with single points of it and of the perfect crystal, in our DFT code (132 atoms): 232 s on 32 vCPUs (AMD EPYC).", "r²SCAN relaxation of one form of the boundary, with single points of it and of the perfect crystal, in our DFT code, 4 runs (66 to 126 atoms): 170 to 441 s each on 16 vCPUs (AMD EPYC).", "r²SCAN single points of the bicrystal and the perfect crystal, in our DFT code (66 atoms): 436 s on 16 vCPUs (AMD EPYC).", "search for the weakest cut, on the learned potential PET-MAD (66 atoms): 55 s on 16 vCPUs (AMD EPYC).", "r²SCAN relaxation and single point of the cleaved cell, in our DFT code (66 atoms): 1,401 s on 16 vCPUs (AMD EPYC).", "PBEsol relaxation of the bulk, in our DFT code (3 atoms): 99 s on 16 vCPUs (AMD EPYC).", "PBEsol single points of the bicrystal and the perfect crystal, in our DFT code (66 atoms): 218 s on 16 vCPUs (AMD EPYC).", "PBEsol single point of the cleaved cell, in our DFT code (66 atoms): 314 s on 16 vCPUs (AMD EPYC).", "RPBE relaxation of the bulk, in our DFT code (3 atoms): 151 s on 16 vCPUs (AMD EPYC).", "RPBE single points of the bicrystal and the perfect crystal, in our DFT code (66 atoms): 217 s on 16 vCPUs (AMD EPYC).", "RPBE single point of the cleaved cell, in our DFT code (66 atoms): 182 s on 16 vCPUs (AMD EPYC).", "r²SCAN single points of the bicrystal and the perfect crystal, in our DFT code, 2 runs (126 to 132 atoms): 395 to 793 s each on 32 vCPUs (AMD EPYC)."]}